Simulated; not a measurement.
{"series": "Adsorption of Sn(NMe2)4 on bixbyite Y₂O₃(111)", "what_changes": "how the surface is ended", "about": "These values are gathered from the members' own records, and the series may have further members that aren't given here. A pair of members is compared in the methods that have both. The methods disagree on it if two put it in opposite orders, each by more than any stated margin, and it's otherwise too close to tell if one is within that margin. Signs are counted likewise. A percentage is null where the mean size is within the margin. Agreement between methods doesn't show that they're right.", "quantities": [{"quantity": "adsorption energy, in eV", "methods_and_checks": ["Plane-wave PAW DFT, with one adsorbate in a periodic slab's cell. A learned potential proposed the poses, r²SCAN+rVV10 relaxed the best, and the other functionals took its lowest structure, which they relaxed again on metals and left as it was elsewhere, so another form may be lower in them. Each value is for the lowest structure found in which the adsorbate stays whole, counted from the clean slab and the free adsorbate, and is negative for binding. A member that reacted in every start, or in effect in its lowest structure, is missing. Reactions weren't searched for and no barrier was calculated, so a member with no remark on a lower product may be only metastable too. Members can also differ in their cell, as each one's coverage shows, and unlike surfaces in their slab's thickness and in how fully they're ended."], "members": [{"member": "bare bixbyite Y₂O₃(111)", "note": "0.5 per nm²; N bonded to the surface's Y at 2.45 Å; its class is unchecked against measurements", "r²SCAN+rVV10": -2.87, "rev-vdW-DF2": -2.39, "RPBE-D3": -2.46, "HSE06-D3": -3.07, "ωB97M-V": -2.95}, {"member": "fluorinated bixbyite Y₂O₃(111), with 3.1 bridging F per nm²", "note": "0.5 per nm²; N bonded to the surface's Y at 2.58 Å; its class is unchecked against measurements", "r²SCAN+rVV10": -2.39, "rev-vdW-DF2": -1.88, "RPBE-D3": -1.85, "HSE06-D3": -2.54, "ωB97M-V": -2.44}, {"member": "hydroxylated bixbyite Y₂O₃(111), with 3.1 bridging OH per nm²", "note": "0.5 per nm²; N bonded to the surface's Y at 2.58 Å; its class is unchecked against measurements", "r²SCAN+rVV10": -2.27, "rev-vdW-DF2": -1.79, "RPBE-D3": -1.8, "HSE06-D3": -2.4, "ωB97M-V": -2.3}], "agreement": {"margin": 0.05, "all methods": {"on_each_member's_sign": {"agree": 3, "disagree": 0}, "on_each_pair's_order": {"agree": 2, "disagree": 0, "too_close_to_tell": 1}}, "rev-vdW-DF2 against r²SCAN+rVV10": {"on_each_member's_sign": {"agree": 3, "disagree": 0}, "on_each_pair's_order": {"agree": 3, "disagree": 0}, "mean_difference": 0.49, "mean_absolute_difference_as_percent_of_the_mean_size": 19.5, "mean_absolute_difference_in_changes_between_members_as_percent_of_their_mean_size": 5.0}, "RPBE-D3 against r²SCAN+rVV10": {"on_each_member's_sign": {"agree": 3, "disagree": 0}, "on_each_pair's_order": {"agree": 2, "disagree": 0, "too_close_to_tell": 1}, "mean_difference": 0.473, "mean_absolute_difference_as_percent_of_the_mean_size": 18.9, "mean_absolute_difference_in_changes_between_members_as_percent_of_their_mean_size": 21.7}, "HSE06-D3 against r²SCAN+rVV10": {"on_each_member's_sign": {"agree": 3, "disagree": 0}, "on_each_pair's_order": {"agree": 3, "disagree": 0}, "mean_difference": -0.16, "mean_absolute_difference_as_percent_of_the_mean_size": 6.4, "mean_absolute_difference_in_changes_between_members_as_percent_of_their_mean_size": 11.7}, "ωB97M-V against r²SCAN+rVV10": {"on_each_member's_sign": {"agree": 3, "disagree": 0}, "on_each_pair's_order": {"agree": 3, "disagree": 0}, "mean_difference": -0.0533, "mean_absolute_difference_as_percent_of_the_mean_size": 2.1, "mean_absolute_difference_in_changes_between_members_as_percent_of_their_mean_size": 8.3}}}]}